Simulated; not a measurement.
{"property": "how strain changes a point defect's energies", "host": "β-Ga2O3", "formula": "Ga2O3", "defect": "Li on a site of Ga paired with S on a site of O", "symbol": "Li_Ga–S_O", "method": "Plane-wave PAW DFT, in a supercell of 170 sites with one k-point away from Γ, Gaussian smearing of 0.01 eV and no symmetry, at 0 K and without vibrations, dispersion or spin–orbit coupling. Each charge starts from its own lowest site, structure and spin, which a search of many sites, rebonded shapes and random moves had found in r²SCAN and HSE06, without strain and with an older build. HSE06 relaxed the atoms to 0.005 eV/Å without strain, and to 0.01 at each strain of the series. DD-r²SCAN and r²SCAN each moved the atoms again, without strain. Each method has its own lattice and elastic constants, and its cutoff's middle is 510 eV in HSE06, 570 eV in DD-r²SCAN and 570 eV in r²SCAN. DD-r²SCAN is a dielectric-dependent global hybrid on r²SCAN, whose 26.5% of exact exchange is the inverse of r²SCAN's optical permittivity. G₀W₀ gives only the slope of the host's gap, on r²SCAN's orbitals and lattice and among 4×2×2 k-points, and warned that its gap or screening isn't converged. Each relaxed cell was searched for lower electronic states. A strained one starts from the unstrained structure and magnetic order, so another form may come lower under strain. Dipoles come from the stress less the perfect supercell's, averaged over the defect's own symmetry. Charged formation energies have Kumagai and Oba's correction, with r²SCAN's static permittivity and its slope in the strain. Their dipoles take the band edge's own slope, in place of the program's estimated offset.", "known_error": "Against measurements, and as a share of their mean size, HSE06 missed the volumes of 12 dopants in Si, Ge, GaAs and diamond by 20% on average, the pressure shifts of 16 levels in Si, Ge, GaAs and InP by 19%, and the traceless dipoles of 6 defects in Si and diamond by 26%, with every clear sign right. Most of those levels' shifts are largely the band's own. No other host was checked, and so no oxide or nitride.", "definitions": "Strain and stress are positive in tension. The conventional cell's a lies along x and its b in the plane of x and y, and tensors are listed as xx, yy, zz, yz, xz and xy. The elastic dipole is minus the formation energy's slope in the strain, with the atoms' chemical potentials fixed. The relaxation volume is that energy's slope in the pressure, where 1 Å³ is 6.24 meV/GPa. It's the crystal's change of volume at a fixed number of sites. An atom's listed neighbours are only its nearest, and may leave out bonds that are over about a tenth longer. A charged defect's values depend on where its electrons go, and have the Fermi level tied to the valence band's top unless they name the conduction band. Where a strain splits either edge, dipoles and slopes take its mean, while the series takes the highest valence state and the lowest conduction one. Under biaxial strain the crystal is a film on the named plane with a free face, and under uniaxial stress a bar along the named direction with free sides, both by linear elasticity. The values hold only for the printed form and its copies under the host's symmetry. Any form on an unlike site or along an unlike bond wasn't strained, though it can lie close in energy and have slopes of the other sign.", "notes": ["By the search it can also take the charge +4 and +6, at which it wasn't strained."], "host_crystal": {"space_group": "C2/m", "a_b_c_Å": {"HSE06": [12.279, 3.042, 5.808], "DD-r²SCAN": [12.163, 3.017, 5.77], "r²SCAN": [12.256, 3.04, 5.809]}, "β_in_HSE06_degrees": 103.8, "volume_per_atom_Å3": {"HSE06": 10.53, "DD-r²SCAN": 10.28, "r²SCAN": 10.51}, "bulk_modulus_GPa": {"HSE06": 181, "DD-r²SCAN": 197, "r²SCAN": 181}, "elastic_constants_in_HSE06_GPa": {"C11": 246, "C12": 127, "C13": 135, "C15": -19, "C22": 357, "C23": 81, "C25": 14, "C33": 358, "C35": 8, "C44": 52, "C46": 18, "C55": 76, "C66": 99}, "band_gap_eV": {"HSE06": 4.19, "DD-r²SCAN": 5.74, "r²SCAN": 3.02}, "gap_under_pressure_meV_per_GPa": {"HSE06": 46.3, "DD-r²SCAN": 44.7, "r²SCAN": 45.0, "G₀W₀": 53.8}, "dipole_to_add_per_unit_charge_for_the_conduction_band_in_HSE06_eV": [8.4, 7.8, 9.0, 0.0, -0.6, 0.0]}, "states": [{"charge": 2, "net_spin_μB": 0, "structure_in_HSE06": {"point_group_within_0.1_Å": "m", "in_words": "One Li lies between the sites, with 3 O at 1.77 to 1.91 Å and 1 S at 2.31 Å. One S lies between the sites, with 2 O at 1.58 Å. A site of Ga, which in the perfect crystal has 6 neighbours at a mean 2.00 Å, is empty, with 3 O at 1.95 to 2.01 Å and 2 O at 2.29 Å from its middle. A site of O, which in the perfect crystal has 4 neighbours at a mean 2.01 Å, is empty, with 1 Ga at 2.18 Å and 2 Ga at 2.33 to 2.35 Å from its middle. The host's other largest moves are O by 0.37 Å, O by 0.37 Å and Ga by 0.32 Å.", "nearest_atoms_Å": ["Li -1.32 0.00 0.64", "S 0.48 0.00 -0.81", "O 0.06 1.30 -1.60", "O 0.06 -1.30 -1.59", "O -2.49 0.00 -0.70", "O -0.68 -1.69 1.29", "O -0.69 1.68 1.28", "Ga 2.87 -0.01 -1.16", "Ga 1.11 1.69 2.01", "Ga 1.11 -1.70 2.02"]}, "Bader_charges_and_volumes_in_HSE06": "Li +0.88 e and 2.6 Å³; S +1.32 e and 14.0 Å³; the perfect host's Ga +2.01 e and 7.7 Å³; the perfect host's O -1.34 e and 12.4 Å³", "elastic_dipole_eV": {"HSE06": [6.6, 14.5, 28.1, 0.0, -4.0, 0.0], "DD-r²SCAN": [6.9, 15.3, 28.3, 0.0, -3.9, 0.0], "r²SCAN": [5.8, 13.5, 26.8, 0.0, -4.0, 0.0]}, "relaxation_volume_Å3": {"HSE06": 13.0, "DD-r²SCAN": 12.1, "r²SCAN": 12.0}, "relaxation_volume_with_the_Fermi_level_at_the_conduction_band_Å3": {"HSE06": 27.8, "DD-r²SCAN": 26.5, "r²SCAN": 26.4}, "slopes_of_the_formation_energy": {"meV_per_%_of_biaxial_strain": {"(0 0 1)": {"HSE06": -35, "DD-r²SCAN": -39, "r²SCAN": -19}}, "meV_per_%_of_strain_under_uniaxial_stress": {"[1 0 0]": {"HSE06": 80, "DD-r²SCAN": 80, "r²SCAN": 83}}}}, {"charge": 0, "net_spin_μB": 0, "structure_in_HSE06": {"point_group_within_0.1_Å": "1", "in_words": "One Li lies between the sites, with 3 O at 1.79 to 1.86 Å and 1 S at 2.50 Å. One S has 1 O at 1.70 Å and 1 Ga at 2.28 Å, and lies 0.57 Å from a site of O, which in the perfect crystal has 3 neighbours at a mean 1.91 Å. A site of Ga, which in the perfect crystal has 4 neighbours at a mean 1.84 Å, is empty, with 1 O at 1.31 Å, 1 S at 1.40 Å and 2 O at 1.96 to 2.09 Å from its middle. The host's other largest moves are O by 0.78 Å.", "nearest_atoms_Å": ["Li 0.35 -0.21 1.13", "S -0.41 0.25 -1.21", "O 0.58 1.14 -0.15", "O 1.17 -1.63 0.41", "O -1.40 -0.05 1.56", "Ga -0.04 1.62 -2.99"]}, "Bader_charges_and_volumes_in_HSE06": "Li +0.89 e and 2.7 Å³; S -0.02 e and 18.5 Å³", "elastic_dipole_eV": {"HSE06": [11.2, 4.6, 10.8, -3.4, -2.8, -3.7], "DD-r²SCAN": [11.1, 4.7, 10.9, -3.7, -3.3, -4.0], "r²SCAN": [10.4, 4.2, 10.0, -3.5, -3.1, -3.9]}, "relaxation_volume_Å3": {"HSE06": 8.1, "DD-r²SCAN": 7.4, "r²SCAN": 7.5}, "slopes_of_the_formation_energy": {"meV_per_%_of_biaxial_strain": {"(0 0 1)": {"HSE06": -89, "DD-r²SCAN": -85, "r²SCAN": -79}}, "meV_per_%_of_strain_under_uniaxial_stress": {"[1 0 0]": {"HSE06": -55, "DD-r²SCAN": -51, "r²SCAN": -48}}}}, {"charge": -2, "net_spin_μB": 0, "structure_in_HSE06": {"point_group_within_0.1_Å": "m", "in_words": "One Li has 3 O at 1.83 to 1.89 Å and 1 S at 2.28 Å, and lies 0.48 Å from a site of Ga, which in the perfect crystal has 4 neighbours at a mean 1.84 Å. One S has 2 Ga at 2.24 Å and 1 Li at 2.28 Å, and lies 0.44 Å from a site of O, which in the perfect crystal has 3 neighbours at a mean 1.91 Å.", "nearest_atoms_Å": ["Li 0.52 0.00 1.02", "S -0.50 0.00 -1.02", "O 1.43 -1.58 0.94", "O 1.43 1.57 0.92", "O -1.09 -0.01 2.01", "Ga 0.23 -1.60 -2.40", "Ga 0.23 1.60 -2.41"]}, "Bader_charges_and_volumes_in_HSE06": "Li +0.88 e and 2.7 Å³; S -1.07 e and 22.0 Å³", "elastic_dipole_eV": {"HSE06": [9.5, 12.3, 16.3, 0.0, -1.7, 0.0], "DD-r²SCAN": [10.3, 13.0, 17.3, 0.0, -1.9, 0.0], "r²SCAN": [10.4, 12.7, 16.1, 0.0, -1.4, 0.0]}, "relaxation_volume_Å3": {"HSE06": 10.7, "DD-r²SCAN": 10.5, "r²SCAN": 11.1}, "relaxation_volume_with_the_Fermi_level_at_the_conduction_band_Å3": {"HSE06": -4.1, "DD-r²SCAN": -3.8, "r²SCAN": -3.3}, "slopes_of_the_formation_energy": {"meV_per_%_of_biaxial_strain": {"(0 0 1)": {"HSE06": -117, "DD-r²SCAN": -122, "r²SCAN": -128}}, "meV_per_%_of_strain_under_uniaxial_stress": {"[1 0 0]": {"HSE06": -1, "DD-r²SCAN": -3, "r²SCAN": -9}}}}], "levels": [{"transition": "(+2/0)", "notes": ["These charges' lowest forms are different centres, on unlike sites, along unlike axes or with their parts exchanged. So this level and its shifts hold only if the defect can move from one to the other."], "above_the_valence_band_eV": {"HSE06": 2.45, "DD-r²SCAN": 3.09, "r²SCAN": 1.48}, "growth_of_its_distance_from_the_valence_band_meV_per_GPa": {"HSE06": -15, "DD-r²SCAN": -15, "r²SCAN": -14}, "growth_of_its_distance_from_the_conduction_band_meV_per_GPa": {"HSE06": 62, "DD-r²SCAN": 60, "r²SCAN": 59}}, {"transition": "(0/-2)", "above_the_valence_band_eV": {"HSE06": 2.54, "DD-r²SCAN": 3.21, "r²SCAN": 1.62}, "growth_of_its_distance_from_the_valence_band_meV_per_GPa": {"HSE06": 8, "DD-r²SCAN": 10, "r²SCAN": 11}, "growth_of_its_distance_from_the_conduction_band_meV_per_GPa": {"HSE06": 38, "DD-r²SCAN": 35, "r²SCAN": 34}}], "agreement_of_the_methods": "Each of the defect's volumes and slopes has 3 methods. Of the 15 that aren't close to zero, they agree on every sign, and their range is a median 9% of the largest size. They agree on the order of the charges' volumes.", "series_in_HSE06": {"hydrostatic_pressure": {"volume_change_%": [-1.5, 0.0, 1.5], "pressure_GPa": [2.8, 0.0, -2.63], "band_gap_eV": [4.316, 4.19, 4.065], "charge_+2": {"change_in_formation_energy_meV": [217, 0, -229], "the_same_at_the_conduction_band_meV": [469, 0, -480], "mean_distance_from_Li_to_its_3_nearest_O_Å": [1.852, 1.866, 1.881], "mean_distance_from_S_to_its_2_nearest_O_Å": [1.577, 1.577, 1.577]}, "charge_0": {"change_in_formation_energy_meV": [129, 0, -144], "mean_distance_from_Li_to_its_3_nearest_O_Å": [1.82, 1.824, 1.83], "mean_distance_from_S_to_its_1_nearest_O_Å": [1.705, 1.701, 1.698]}, "charge_-2": {"change_in_formation_energy_meV": [179, 0, -182], "mean_distance_from_Li_to_its_3_nearest_O_Å": [1.829, 1.846, 1.864], "mean_distance_from_S_to_its_2_nearest_Ga_Å": [2.233, 2.239, 2.244]}, "(+2/0)_between_different_centres_above_the_valence_band_eV": [2.411, 2.455, 2.498], "(0/-2)_above_the_valence_band_eV": [2.56, 2.535, 2.516]}, "biaxial_strain_on_(0 0 1)": {"strain_%": [-2.0, -1.0, 0.0, 1.0, 2.0], "stress_GPa": [-7.17, -3.62, 0.0, 3.62, 7.17], "volume_change_per_unit_strain": 1.39, "band_gap_eV": [4.386, 4.293, 4.19, 4.038, 3.861], "rise_of_the_valence_top_beyond_its_mean_slope_meV": [-2, -1, 0, 41, 98], "charge_+2": {"change_in_formation_energy_meV": [40, 27, 0, 36, 80], "the_same_at_the_conduction_band_meV": [431, 232, 0, -269, -579], "mean_distance_from_Li_to_its_3_nearest_O_Å": [1.834, 1.849, 1.866, 1.885, 1.907], "mean_distance_from_S_to_its_2_nearest_O_Å": [1.579, 1.578, 1.577, 1.576, 1.575]}, "charge_0": {"change_in_formation_energy_meV": [128, 76, 0, -102, -234], "mean_distance_from_Li_to_its_3_nearest_O_Å": [1.817, 1.819, 1.824, 1.832, 1.844], "mean_distance_from_S_to_its_1_nearest_O_Å": [1.703, 1.702, 1.701, 1.7, 1.699]}, "charge_-2": {"change_in_formation_energy_meV": [201, 108, 0, -208, -471], "mean_distance_from_Li_to_its_3_nearest_O_Å": [1.797, 1.82, 1.846, 1.875, 1.905], "mean_distance_from_S_to_its_2_nearest_Ga_Å": [2.242, 2.24, 2.239, 2.239, 2.241]}, "(+2/0)_between_different_centres_above_the_valence_band_eV": [2.499, 2.48, 2.455, 2.386, 2.298], "(0/-2)_above_the_valence_band_eV": [2.572, 2.551, 2.535, 2.483, 2.417]}, "uniaxial_stress_along_[1 0 0]": {"strain_%": [-1.0, 0.0, 1.0], "stress_GPa": [-1.6, 0.0, 1.59], "volume_change_per_unit_strain": 0.39, "band_gap_eV": [4.221, 4.19, 4.157], "charge_+2": {"change_in_formation_energy_meV": [-83, 0, 85], "the_same_at_the_conduction_band_meV": [-21, 0, 18], "mean_distance_from_Li_to_its_3_nearest_O_Å": [1.864, 1.866, 1.868], "mean_distance_from_S_to_its_2_nearest_O_Å": [1.577, 1.577, 1.578]}, "charge_0": {"change_in_formation_energy_meV": [50, 0, -60], "mean_distance_from_Li_to_its_3_nearest_O_Å": [1.823, 1.824, 1.826], "mean_distance_from_S_to_its_1_nearest_O_Å": [1.707, 1.701, 1.697]}, "charge_-2": {"change_in_formation_energy_meV": [1, 0, -8], "mean_distance_from_Li_to_its_3_nearest_O_Å": [1.84, 1.846, 1.853], "mean_distance_from_S_to_its_2_nearest_Ga_Å": [2.244, 2.239, 2.234]}, "(+2/0)_between_different_centres_above_the_valence_band_eV": [2.521, 2.455, 2.382], "(0/-2)_above_the_valence_band_eV": [2.511, 2.535, 2.562], "notes": ["At -1%, the two levels of the charge 0 are in reverse order, so these forms give it no stable range there, though another of its centres might."]}}, "run_times": ["HSE06 relaxation and search for lower states of the perfect supercell, in the DFT code (170 atoms): 29 s on one H200.", "HSE06 relaxation and search for lower states, in the DFT code, 3 runs (170 atoms): 32 to 36 s each on one H100.", "HSE06 relaxations and searches for lower states under strain of the perfect supercell, in the DFT code, 2 runs (170 atoms): 53 to 57 s each on one H200.", "HSE06 relaxations and searches for lower states under strain of the perfect supercell, in the DFT code (170 atoms): 91 s on one H100.", "HSE06 relaxations and searches for lower states under strain, in the DFT code, 3 runs (170 atoms): 235 to 246 s each on one H100.", "DD-r²SCAN relaxation and search for lower states of the perfect supercell, in the DFT code (170 atoms): 42 s on one H200.", "DD-r²SCAN relaxation and search for lower states, in the DFT code, 3 runs (170 atoms): 45 to 57 s each on one H100.", "r²SCAN relaxation and search for lower states of the perfect supercell, in the DFT code (170 atoms): 139 s on 8 vCPUs (AMD EPYC).", "r²SCAN relaxation and search for lower states, in the DFT code, 3 runs (170 atoms): 240 to 268 s each on 8 vCPUs (AMD EPYC 9755)."]}